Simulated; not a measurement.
{"material": "Cmcm TlI(111) on R-3m NaHoS₂(0001)", "family": "junctions of semiconductors and insulators", "design": {"substrate": "NaHoS2", "film": "TlI", "fit": 1}, "method": "One abrupt interface between two stoichiometric slabs in vacuum, at 0 K, with the film strained to the substrate. Indices are on the axes of each space group's standard setting. Each crystal was relaxed beforehand in r²SCAN+rVV10 in VASP. The learned potential PET-MAD ranked its faces and endings, and with D3 chose the arrangement, and but for magnetic metals and some other magnets set the film's thinning and inner displacements and each slab's far face, which DFT holds as they are. r²SCAN+rVV10 in our DFT code (PAW, 480 eV, dipole correction) relaxed up to 6 Å on each side of the interface, and the same atoms of each slab alone, for up to three pairs of endings. The values are those of the pair with the highest work of separation less the cost of its two cuts, which is the potential's less what the bare slabs gain in DFT. Band edges are those of the unstrained bulk crystals in HSE06, plus any spin–orbit shift, lined up by the atoms' potentials in each slab's middle, and followed to the interface along any field there. The spin–orbit shifts of TlI are HSE06's own, on that build. They're how far the whole zone's edges move, against the mean potential, when the coupling is turned on. The spin–orbit shifts of NaHoS₂ are from r²SCAN in VASP.", "check_against_measurements": {"summary": "The valence offsets were compared with published measurements on 103 pairs, whatever face was measured, and the conduction offsets on 40, many of them derived from measured gaps. They were 0.91 and 0.93 eV off (root mean square). Half of the valence offsets were within 0.38 eV, but 19 missed by over 1 eV, and the worst by 3.9 eV. Sorted afterwards, those with a face that is said to be made neutral by a partly filled plane, or with a warning of a field, did no better than predicting no change, and those with a gap of over 6 eV were about 1.2 eV off. The work and the dipole are unchecked. About a fifth of the library was added after this comparison: most of its magnets, ordered alloys and semimetals, every crystal of over 24 atoms, and those with Pr, Nd or a noble gas.", "properties": {"valence offset": {"bar": "missed, with a mean error in a change of 0.92 eV, against a bar of 0.35 and 1.76 for predicting no change", "least_change_taken_as_resolved": "0.95 eV"}, "conduction offset": {"bar": "missed, with a mean error in a change of 0.70 eV, against a bar of 0.35 and 1.42 for predicting no change", "least_change_taken_as_resolved": "0.95 eV"}}}, "known_limit": "Where our DFT code holds a lanthanide's 4f shell in the core, it uses pslibrary's PAW files with an added f projector. That projector was set by agreement with VASP, so a repeat in VASP isn't wholly independent. Our DFT code often warns that a k-mesh, which is shifted off Γ, lacks the crystal's symmetry. For 107 bulk crystals with that warning, the HSE06 gaps were within 0.1 eV of VASP's. Its effect on the slabs is untested.", "warnings": ["The 4f electrons of Ho are held in the core, as for a trivalent atom, by pslibrary's PAW files with an added f projector that was set by agreement with VASP.", "Nothing tests how far the two crystals would react in time, or whether this interface could be grown. Other faces, endings or oxygen contents can give very different values."], "caution": "Some of these results are doubtful; see the notes after them.", "substrate": {"formula": "NaHoS2", "space_group": "R-3m", "lattice_lengths_A": [3.932, 3.932, 19.651], "face": "(0001)", "cells_in_the_ending": 2, "outer_planes_before_relaxing": "Na, S₂ at 1.8 Å", "on_the_relaxed_bare_face": "each element's outermost atom lies at a depth of 0.0 Å for Na, 1.4 Å for S and 2.9 Å for Ho", "hse06_gap_eV": 3.11, "r2scan_rvv10_gap_without_spin_orbit_coupling_eV": 2.61, "spin_orbit_coupling_included": true, "bare_ionisation_energy_eV": 3.69, "bare_electron_affinity_eV": 0.58}, "film": {"formula": "TlI", "space_group": "Cmcm", "lattice_lengths_A": [4.593, 12.852, 5.215], "face": "(111)", "cells_in_the_ending": 1, "outer_planes_before_relaxing": "TlI, TlI at 0.9 Å", "on_the_relaxed_bare_face": "each element's outermost atom lies at a depth of 0.0 Å for I and 0.1 Å for Tl", "note": "The lattice lengths are the unstrained crystal's, and the bare levels the strained film's.", "hse06_gap_eV": 2.14, "r2scan_rvv10_gap_without_spin_orbit_coupling_eV": 2.4, "spin_orbit_coupling_included": true, "bare_ionisation_energy_eV": 5.59, "bare_electron_affinity_eV": 3.45}, "fit": "3 cells of TlI(111) on 10 of NaHoS₂(0001), with [3-1-2] along [5-1-40], in 133.9 Å² and 192 atoms; the film is strained by +0.9% and −4.3% in the plane and +1.3% along its normal", "values": {"valence_offset_eV": 0.41, "conduction_offset_eV": -0.56, "work_of_separation_J_per_m2": 0.52, "shortest_distance_across_A": 2.87, "interface_dipole_eV": 2.31, "alignment": "straddling (type I), with the lower conduction edge in TlI and the higher valence edge in TlI"}, "standard_errors": {}, "definitions": {"valence_offset_eV": "The film's valence edge less the substrate's.", "conduction_offset_eV": "The film's conduction edge less the substrate's.", "work_of_separation_J_per_m2": "The energy to part the interface into two relaxed slabs, with the film still strained.", "shortest_distance_across_A": "The shortest distance between an atom of the substrate and one of the film.", "interface_dipole_eV": "How far joining raises the film's levels against the substrate's, from where a common vacuum level puts them."}, "search": ["the learned potential PET-MAD, with D3's dispersion, relaxed 32 placings, and has a work of separation of 0.56 J/m² for this one", "NaHoS₂(0001) is made neutral by a partly filled outer plane, and ends, before relaxing and in 2 cells of its face, in Na, S₂ at 1.8 Å", "TlI ends, before relaxing and in one cell of its face, in TlI, TlI at 0.9 Å", "the potential has no spin, and was given Y in place of Ho"], "other_endings": [], "bonding": "shortest distance across 2.87 Å (I–Na, the film's atom first); contacts within 1.17 times their covalent radii and 0.7 Å of both atoms' shortest: I–Na 6.7 per nm² at 2.87–3.42 Å, Tl–Na 0.7 per nm² at 3.26 Å", "structure": {"cell_A": [[-1.966, -10.217, 0.0], [11.797, -6.811, 0.0], [0.0, 0.0, 53.76]], "symbols": "Na S S Ho Ho S S Na Na S S Ho Ho S S Na Na S S Ho Ho S S Na Na S S Ho Ho S S Na Na S S Ho Ho S S Na Na S S Ho Ho S S Na Na S S Ho Ho S S Na Na S S Ho Ho S S Na Na S S Ho Ho S S Na Na S S Ho Ho S S Na Na S S Ho Ho S S Na Na S S Ho Ho S S Na Na S S Ho Ho S S Na Na S S Ho Ho S S Na Na S S Ho Ho S S Na Tl I I Tl Tl I I Tl Tl I I Tl Tl I I Tl Tl I I Tl Tl I I Tl Tl I I Tl Tl I I Tl Tl I I Tl Tl I I Tl Tl I I Tl Tl I I Tl Tl I I Tl Tl I I Tl Tl I I Tl Tl I I Tl Tl I I Tl Tl I I Tl", "substrate_atoms": 120, "positions_from_the_learned_potential_A": [[5.87, -3.42, 7.4], [3.94, -4.54, 8.82], [7.85, -4.55, 8.76], [5.92, -12.48, 10.28], [5.88, -5.69, 10.34], [3.95, -13.61, 11.83], [7.84, -13.63, 11.84], [5.9, -14.76, 13.61], [3.93, -4.54, 13.61], [5.9, -5.68, 15.38], [5.9, -12.49, 15.38], [7.86, -13.62, 16.89], [3.93, -13.62, 16.89], [7.86, -4.54, 18.39], [3.93, -4.54, 18.39], [5.9, -12.49, 20.16], [5.9, -5.68, 20.16], [5.91, -3.41, 21.95], [3.94, -6.82, 21.94], [3.91, -4.55, 23.45], [5.92, -14.75, 23.49], [5.87, -12.49, 25.01], [5.9, -5.67, 24.98], [5.68, -3.39, 26.63], [1.94, -10.23, 7.4], [0.0, -11.35, 8.82], [3.92, -11.36, 8.76], [3.95, -9.07, 10.28], [3.91, -2.28, 10.34], [1.99, -10.2, 11.83], [5.88, -10.23, 11.84], [3.93, -11.35, 13.61], [0.0, -11.35, 13.61], [1.97, -12.49, 15.38], [3.93, -9.08, 15.38], [5.9, -10.22, 16.89], [1.97, -10.22, 16.89], [3.93, -11.35, 18.39], [1.97, -1.14, 18.39], [3.93, -9.08, 20.16], [1.97, -12.49, 20.16], [1.97, -10.2, 21.93], [1.96, -3.43, 21.92], [1.96, -1.15, 23.41], [3.94, -11.35, 23.46], [3.92, -9.07, 25.03], [3.92, -2.28, 24.89], [1.93, -10.43, 26.57], [-0.03, -6.83, 7.4], [9.84, -14.75, 8.82], [1.96, -7.95, 8.76], [1.98, -5.67, 10.28], [-0.02, -9.09, 10.34], [0.02, -6.8, 11.83], [3.91, -6.82, 11.84], [1.97, -7.95, 13.61], [9.83, -14.76, 13.61], [0.0, -9.08, 15.38], [1.97, -5.68, 15.38], [3.93, -6.81, 16.89], [0.0, -6.81, 16.89], [1.97, -7.95, 18.39], [9.83, -14.76, 18.39], [1.97, -5.68, 20.16], [0.0, -9.08, 20.16], [-0.01, -6.82, 21.97], [9.83, -17.0, 21.92], [9.81, -14.76, 23.5], [1.98, -7.94, 23.47], [1.97, -5.7, 25.02], [0.0, -9.1, 24.99], [-0.02, -6.87, 26.72], [9.8, -10.23, 7.4], [7.87, -11.35, 8.82], [-0.01, -4.55, 8.76], [0.02, -2.26, 10.28], [9.81, -12.5, 10.34], [9.85, -10.2, 11.83], [1.94, -3.42, 11.84], [0.0, -4.54, 13.61], [7.86, -11.35, 13.61], [9.83, -12.49, 15.38], [0.0, -2.27, 15.38], [1.97, -3.41, 16.89], [9.83, -10.22, 16.89], [-0.0, -4.54, 18.39], [7.86, -11.35, 18.39], [0.0, -2.27, 20.16], [9.83, -12.49, 20.16], [9.83, -10.24, 21.95], [7.87, -13.62, 21.96], [7.84, -11.36, 23.5], [0.01, -4.55, 23.49], [0.01, -2.23, 24.93], [9.83, -12.49, 25.03], [9.85, -10.16, 26.44], [7.84, -6.83, 7.4], [5.9, -7.94, 8.82], [9.82, -7.95, 8.76], [7.88, -15.89, 10.28], [7.84, -9.09, 10.34], [7.88, -6.8, 11.83], [11.78, -6.82, 11.84], [9.83, -7.95, 13.61], [5.9, -7.95, 13.61], [7.86, -9.08, 15.38], [7.86, -15.89, 15.38], [11.8, -6.81, 16.89], [7.86, -6.81, 16.89], [9.83, -7.95, 18.39], [5.9, -7.95, 18.39], [7.86, -15.89, 20.16], [7.86, -9.08, 20.16], [7.84, -6.8, 21.95], [5.91, -10.21, 21.94], [5.89, -7.97, 23.49], [9.82, -7.94, 23.42], [9.84, -5.71, 25.03], [7.87, -9.06, 24.99], [7.8, -6.77, 26.69], [5.82, -12.94, 46.31], [4.95, -4.65, 46.36], [8.94, -6.0, 45.47], [6.14, -8.04, 45.36], [6.05, -5.16, 43.11], [6.45, -12.81, 42.97], [7.13, -8.57, 42.14], [9.47, -5.99, 42.03], [4.29, -7.71, 39.65], [6.66, -5.15, 39.56], [10.65, -6.56, 38.75], [7.78, -8.54, 38.66], [7.84, -5.78, 36.28], [4.96, -7.77, 36.19], [5.68, -3.5, 35.38], [6.08, -11.16, 35.28], [6.11, -8.29, 32.82], [8.45, -5.71, 32.85], [3.9, -6.05, 31.99], [4.2, -13.74, 31.82], [9.94, -6.39, 29.9], [6.77, -8.34, 29.18], [5.61, -14.47, 28.75], [4.06, -6.79, 27.14], [11.07, -8.4, 46.31], [8.22, -10.32, 46.36], [0.42, -4.87, 45.47], [9.42, -13.71, 45.36], [9.33, -10.83, 43.11], [-0.1, -1.46, 42.97], [-1.39, -7.44, 42.14], [0.95, -4.85, 42.03], [7.57, -13.39, 39.65], [9.94, -10.83, 39.56], [2.13, -5.42, 38.75], [-0.74, -7.41, 38.66], [-0.69, -4.65, 36.28], [8.24, -13.44, 36.19], [8.96, -9.17, 35.38], [11.32, -6.62, 35.28], [9.33, -13.91, 32.85], [-0.02, -4.58, 32.84], [7.09, -11.71, 31.89], [9.42, -9.24, 31.95], [1.52, -5.08, 29.73], [9.91, -13.86, 29.24], [10.96, -9.7, 29.04], [7.46, -12.04, 27.65], [2.55, -7.26, 46.31], [-0.3, -9.19, 46.36], [3.7, -10.54, 45.47], [2.87, -2.36, 45.36], [0.81, -9.7, 43.11], [3.18, -7.14, 42.97], [3.86, -2.9, 42.14], [4.22, -10.53, 42.03], [1.01, -2.04, 39.65], [1.42, -9.69, 39.56], [5.41, -11.1, 38.75], [4.5, -2.87, 38.66], [2.59, -10.32, 36.28], [1.69, -2.09, 36.19], [0.44, -8.04, 35.38], [2.8, -5.48, 35.28], [2.84, -2.6, 32.89], [3.22, -10.24, 32.77], [-1.33, -10.55, 32.08], [0.88, -7.98, 32.0], [4.44, -10.74, 29.7], [3.65, -2.6, 28.98], [1.85, -8.62, 28.86], [-1.83, -10.28, 27.02]], "relaxed_positions_A": [[5.87, -3.42, 7.4], [3.94, -4.54, 8.82], [7.85, -4.55, 8.76], [5.92, -12.48, 10.28], [5.88, -5.69, 10.34], [3.95, -13.61, 11.83], [7.84, -13.63, 11.84], [5.9, -14.76, 13.61], [3.93, -4.54, 13.61], [5.9, -5.68, 15.38], [5.9, -12.49, 15.38], [7.86, -13.62, 16.89], [3.93, -13.62, 16.89], [7.86, -4.54, 18.39], [3.93, -4.54, 18.39], [5.9, -12.49, 20.16], [5.9, -5.68, 20.16], [5.91, -3.41, 21.96], [3.94, -6.82, 21.95], [3.91, -4.55, 23.45], [5.92, -14.74, 23.47], [5.87, -12.49, 24.98], [5.9, -5.67, 24.95], [5.68, -3.4, 26.61], [1.94, -10.23, 7.4], [0.0, -11.35, 8.82], [3.92, -11.36, 8.76], [3.95, -9.07, 10.28], [3.91, -2.28, 10.34], [1.99, -10.2, 11.83], [5.88, -10.23, 11.84], [3.93, -11.35, 13.61], [0.0, -11.35, 13.61], [1.97, -12.49, 15.38], [3.93, -9.08, 15.38], [5.9, -10.22, 16.89], [1.97, -10.22, 16.89], [3.93, -11.35, 18.39], [1.97, -1.14, 18.39], [3.93, -9.08, 20.16], [1.97, -12.49, 20.16], [1.97, -10.2, 21.94], [1.96, -3.43, 21.93], [1.96, -1.15, 23.4], [3.94, -11.35, 23.46], [3.92, -9.07, 25.0], [3.92, -2.28, 24.87], [1.92, -10.44, 26.57], [-0.03, -6.83, 7.4], [9.84, -14.75, 8.82], [1.96, -7.95, 8.76], [1.98, -5.67, 10.28], [-0.02, -9.09, 10.34], [0.02, -6.8, 11.83], [3.91, -6.82, 11.84], [1.97, -7.95, 13.61], [9.83, -14.76, 13.61], [0.0, -9.08, 15.38], [1.97, -5.68, 15.38], [3.93, -6.81, 16.89], [0.0, -6.81, 16.89], [1.97, -7.95, 18.39], [9.83, -14.76, 18.39], [1.97, -5.68, 20.16], [0.0, -9.08, 20.16], [-0.01, -6.82, 21.98], [9.83, -17.0, 21.93], [9.81, -14.76, 23.49], [1.99, -7.94, 23.46], [1.96, -5.7, 24.99], [0.0, -9.1, 24.97], [-0.02, -6.87, 26.7], [9.8, -10.23, 7.4], [7.87, -11.35, 8.82], [-0.01, -4.55, 8.76], [0.02, -2.26, 10.28], [9.81, -12.5, 10.34], [9.85, -10.2, 11.83], [1.94, -3.42, 11.84], [0.0, -4.54, 13.61], [7.86, -11.35, 13.61], [9.83, -12.49, 15.38], [0.0, -2.27, 15.38], [1.97, -3.41, 16.89], [9.83, -10.22, 16.89], [0.0, -4.54, 18.39], [7.86, -11.35, 18.39], [0.0, -2.27, 20.16], [9.83, -12.49, 20.16], [9.82, -10.24, 21.96], [7.87, -13.62, 21.98], [7.84, -11.35, 23.5], [0.01, -4.55, 23.48], [0.01, -2.23, 24.91], [9.83, -12.49, 25.01], [9.86, -10.16, 26.42], [7.84, -6.83, 7.4], [5.9, -7.94, 8.82], [9.82, -7.95, 8.76], [7.88, -15.89, 10.28], [7.84, -9.09, 10.34], [7.88, -6.8, 11.83], [11.78, -6.82, 11.84], [9.83, -7.95, 13.61], [5.9, -7.95, 13.61], [7.86, -9.08, 15.38], [7.86, -15.89, 15.38], [11.8, -6.81, 16.89], [7.86, -6.81, 16.89], [9.83, -7.95, 18.39], [5.9, -7.95, 18.39], [7.86, -15.89, 20.16], [7.86, -9.08, 20.16], [7.85, -6.8, 21.95], [5.91, -10.21, 21.96], [5.89, -7.97, 23.48], [9.83, -7.94, 23.42], [9.84, -5.71, 25.0], [7.87, -9.06, 24.97], [7.81, -6.77, 26.67], [5.81, -12.95, 46.27], [4.94, -4.66, 46.32], [8.93, -6.01, 45.43], [6.13, -8.05, 45.31], [6.04, -5.17, 43.07], [6.44, -12.82, 42.92], [7.12, -8.58, 42.1], [9.46, -6.0, 41.99], [4.28, -7.72, 39.61], [6.65, -5.16, 39.51], [10.64, -6.57, 38.71], [7.77, -8.55, 38.61], [7.82, -5.79, 36.24], [4.95, -7.77, 36.14], [5.67, -3.5, 35.34], [6.07, -11.16, 35.24], [6.11, -8.28, 32.8], [8.45, -5.7, 32.83], [3.9, -6.05, 31.96], [4.21, -13.74, 31.8], [9.94, -6.37, 29.89], [6.78, -8.35, 29.18], [5.63, -14.47, 28.73], [4.07, -6.8, 27.11], [11.06, -8.41, 46.27], [8.21, -10.33, 46.32], [0.41, -4.88, 45.43], [9.41, -13.72, 45.31], [9.32, -10.84, 43.07], [-0.11, -1.47, 42.92], [-1.4, -7.45, 42.1], [0.94, -4.86, 41.99], [7.56, -13.4, 39.61], [9.93, -10.84, 39.51], [2.12, -5.43, 38.71], [-0.75, -7.42, 38.61], [-0.7, -4.66, 36.24], [8.23, -13.45, 36.14], [8.94, -9.18, 35.34], [11.31, -6.62, 35.24], [9.33, -13.89, 32.83], [-0.03, -4.57, 32.82], [7.1, -11.72, 31.88], [9.43, -9.24, 31.92], [1.5, -5.07, 29.71], [9.92, -13.85, 29.26], [10.98, -9.68, 29.02], [7.5, -12.05, 27.64], [2.54, -7.27, 46.27], [-0.31, -9.2, 46.32], [3.69, -10.55, 45.43], [2.86, -2.37, 45.31], [0.8, -9.71, 43.07], [3.17, -7.14, 42.92], [3.85, -2.91, 42.1], [4.21, -10.54, 41.99], [1.0, -2.04, 39.61], [1.41, -9.7, 39.51], [5.4, -11.11, 38.71], [4.49, -2.88, 38.61], [2.58, -10.33, 36.24], [1.67, -2.1, 36.14], [0.42, -8.04, 35.34], [2.79, -5.49, 35.24], [2.84, -2.59, 32.85], [3.21, -10.24, 32.76], [-1.32, -10.55, 32.05], [0.89, -7.98, 31.98], [4.43, -10.73, 29.69], [3.65, -2.61, 29.0], [1.86, -8.62, 28.85], [-1.86, -10.26, 26.98]], "largest_force_eV_per_A": 0.02}, "notes_on_the_results": {"warnings": ["NaHoS₂'s bare levels, and so the dipole, are those of its partly filled plane, and may be far from a real surface's. So may the line-up, where the crystals hardly bond.", "The joined cell has rearranged, moving an atom of Tl in TlI by 2.0 Å, and another search could end elsewhere.", "The comparison with measurements had no search of the whole zone, and took every spin–orbit shift from r²SCAN, so it doesn't test how the edges of TlI are found here."]}, "run_times": ["structure search with the learned potential PET-MAD and D3 (192 atoms): 238 s on 16 vCPUs (AMD EPYC).", "r²SCAN+rVV10 potentials and edges of a bulk crystal in our DFT code, 2 runs (4 atoms): 4 to 6 s each on 16 vCPUs (AMD EPYC).", "HSE06 band edges of a bulk crystal in our DFT code (4 atoms): 23 s on 16 vCPUs (Intel Xeon).", "HSE06 band edges of a bulk crystal in our DFT code (4 atoms): 13 s on 16 vCPUs (AMD EPYC).", "r²SCAN+rVV10 relaxation of a slab in our DFT code, 3 runs (72 to 192 atoms): 92 to 594 s each on 16 vCPUs (Intel Xeon).", "r²SCAN+rVV10 single point of a slab in our DFT code, 3 runs (72 to 192 atoms): 45 to 228 s each on 16 vCPUs (AMD EPYC).", "HSE06 band edges of NaHoS₂, at listed points and over the zone, in our DFT code (4 atoms): 15 s on 16 vCPUs (AMD EPYC).", "HSE06 band edges of TlI, at listed points and over the zone, in our DFT code (4 atoms): 14 s on 16 vCPUs (Intel Xeon).", "HSE06 band edges of TlI over the zone, without and with spin–orbit coupling, each started from r²SCAN, in our DFT code (4 atoms): 87 s on 16 vCPUs (Intel Xeon)."]}